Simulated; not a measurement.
{"material": "Cmcm InPO₄(011) on Fm-3m PbTe(100)", "family": "junctions of semiconductors and insulators", "design": {"substrate": "PbTe", "film": "InPO4", "fit": 1}, "method": "One abrupt interface between two stoichiometric slabs in vacuum, at 0 K, with the film strained to the substrate. Indices are on the axes of each space group's standard setting. Each crystal was relaxed beforehand in r²SCAN+rVV10 in VASP. The learned potential PET-MAD ranked its faces and endings, and with D3 chose the arrangement, and but for magnetic metals and some other magnets set the film's thinning and inner displacements and each slab's far face, which DFT holds as they are. r²SCAN+rVV10 in our DFT code (PAW, 480 eV, dipole correction) relaxed up to 6 Å on each side of the interface, and the same atoms of each slab alone, for up to three pairs of endings. The values are those of the pair with the highest work of separation less the cost of its two cuts, which is the potential's less what the bare slabs gain in DFT. Band edges are those of the unstrained bulk crystals in HSE06, plus any spin–orbit shift, lined up by the atoms' potentials in each slab's middle, and followed to the interface along any field there. The spin–orbit shifts of PbTe are HSE06's own, on that build. They're how far the whole zone's edges move, against the mean potential, when the coupling is turned on. The spin–orbit shifts of InPO₄ are from r²SCAN in VASP.", "check_against_measurements": {"summary": "The valence offsets were compared with published measurements on 103 pairs, whatever face was measured, and the conduction offsets on 40, many of them derived from measured gaps. They were 0.91 and 0.93 eV off (root mean square). Half of the valence offsets were within 0.38 eV, but 19 missed by over 1 eV, and the worst by 3.9 eV. Sorted afterwards, those with a face that is said to be made neutral by a partly filled plane, or with a warning of a field, did no better than predicting no change, and those with a gap of over 6 eV were about 1.2 eV off. The work and the dipole are unchecked. About a fifth of the library was added after this comparison: most of its magnets, ordered alloys and semimetals, every crystal of over 24 atoms, and those with Pr, Nd or a noble gas.", "properties": {"valence offset": {"bar": "missed, with a mean error in a change of 0.92 eV, against a bar of 0.35 and 1.76 for predicting no change", "least_change_taken_as_resolved": "0.95 eV"}, "conduction offset": {"bar": "missed, with a mean error in a change of 0.70 eV, against a bar of 0.35 and 1.42 for predicting no change", "least_change_taken_as_resolved": "0.95 eV"}}}, "known_limit": "Our DFT code often warns that a k-mesh, which is shifted off Γ, lacks the crystal's symmetry. For 107 bulk crystals with that warning, the HSE06 gaps were within 0.1 eV of VASP's. Its effect on the slabs is untested.", "warnings": ["Nothing tests how far the two crystals would react in time, or whether this interface could be grown. Other faces, endings or oxygen contents can give very different values."], "caution": "Some of these results are doubtful; see the notes after them.", "substrate": {"formula": "PbTe", "space_group": "Fm-3m", "lattice_lengths_A": [6.508, 6.508, 6.508], "face": "(100)", "cells_in_the_ending": 1, "outer_planes_before_relaxing": "PbTe, PbTe at 3.3 Å", "on_the_relaxed_bare_face": "each element's outermost atom lies at a depth of 0.0 Å for Te and 0.2 Å for Pb", "hse06_gap_eV": 0.2, "r2scan_rvv10_gap_without_spin_orbit_coupling_eV": 1.03, "spin_orbit_coupling_included": true, "bare_ionisation_energy_eV": 4.71, "bare_electron_affinity_eV": 4.51}, "film": {"formula": "InPO4", "space_group": "Cmcm", "lattice_lengths_A": [5.329, 7.944, 6.783], "face": "(011)", "cells_in_the_ending": 1, "outer_planes_before_relaxing": "O₄, P at 0.6 Å, In₂ at 1.1 Å, P at 1.7 Å", "on_the_relaxed_bare_face": "each element's outermost atom lies at a depth of 0.0 Å for O, 0.7 Å for P and 1.1 Å for In", "note": "The lattice lengths are the unstrained crystal's, and the bare levels the strained film's.", "hse06_gap_eV": 4.53, "r2scan_rvv10_gap_without_spin_orbit_coupling_eV": 3.34, "spin_orbit_coupling_included": true, "bare_ionisation_energy_eV": 8.87, "bare_electron_affinity_eV": 4.34}, "fit": "2 cells of InPO₄(011) on 5 of PbTe(100), with [100] along [01-3], in 105.9 Å² and 238 atoms; the film is strained by −1.5% and −3.5% in the plane and +2.5% along its normal", "values": {"valence_offset_eV": -3.16, "conduction_offset_eV": 1.17, "work_of_separation_J_per_m2": 0.46, "shortest_distance_across_A": 2.45, "interface_dipole_eV": 1.0, "alignment": "straddling (type I), with the lower conduction edge in PbTe and the higher valence edge in PbTe"}, "standard_errors": {}, "definitions": {"valence_offset_eV": "The film's valence edge less the substrate's.", "conduction_offset_eV": "The film's conduction edge less the substrate's.", "work_of_separation_J_per_m2": "The energy to part the interface into two relaxed slabs, with the film still strained.", "shortest_distance_across_A": "The shortest distance between an atom of the substrate and one of the film.", "interface_dipole_eV": "How far joining raises the film's levels against the substrate's, from where a common vacuum level puts them."}, "search": ["the learned potential PET-MAD, with D3's dispersion, relaxed 32 placings, and has a work of separation of 0.64 J/m² for this one", "PbTe ends, before relaxing and in one cell of its face, in PbTe, PbTe at 3.3 Å", "InPO₄ ends, before relaxing and in one cell of its face, in O₄, P at 0.6 Å, In₂ at 1.1 Å, P at 1.7 Å"], "other_endings": [], "bonding": "shortest distance across 2.45 Å (O–Pb, the film's atom first); contacts within 1.17 times their covalent radii and 0.7 Å of both atoms' shortest: O–Pb 1.9 per nm² at 2.45–2.48 Å, In–Te 1.9 per nm² at 2.82–2.88 Å", "structure": {"cell_A": [[4.602, 9.203, 0.0], [-9.203, 4.602, 0.0], [0.0, 0.0, 53.76]], "symbols": "Pb Te Pb Te Pb Te Pb Te Pb Te Pb Te Pb Te Pb Te Pb Te Pb Te Pb Te Pb Te Pb Te Pb Te Pb Te Pb Te Pb Te Pb Te Pb Te Pb Te Pb Te Pb Te Pb Te Pb Te Pb Te Pb Te Pb Te Pb Te Pb Te Pb Te Pb Te Pb Te Pb Te Pb Te Pb Te O O O O P In In P O O O O O O O O P In In P O O O O O O O O P In In P O O O O O O O O P In In P O O O O O O O O P In In P O O O O O O O O P In In P O O O O O O O O P In In P O O O O O O O O P In In P O O O O O O O O P In In P O O O O O O O O P In In P O O O O O O O O P In In P O O O O O O O O P In In P O O O O O O O O P In In P O O O O O O O O P In In P O O O O", "substrate_atoms": 70, "positions_from_the_learned_potential_A": [[-4.61, 4.61, 6.77], [-2.31, 6.9, 6.62], [-2.3, 6.9, 9.75], [-4.6, 4.6, 9.84], [-4.6, 4.6, 13.14], [-2.3, 6.9, 13.14], [-2.3, 6.9, 16.39], [-4.6, 4.6, 16.39], [-4.6, 4.6, 19.65], [-2.3, 6.9, 19.65], [-2.26, 6.84, 23.06], [-4.6, 4.59, 22.9], [-4.13, 4.45, 26.71], [-2.31, 6.89, 26.21], [-4.61, 9.21, 6.77], [-2.31, 11.51, 6.62], [-2.3, 11.5, 9.75], [-4.6, 9.2, 9.84], [-4.6, 9.2, 13.14], [-2.3, 11.5, 13.14], [-2.3, 11.5, 16.39], [-4.6, 9.2, 16.39], [-4.6, 9.2, 19.65], [-2.3, 11.5, 19.65], [-2.3, 11.58, 22.75], [-4.59, 9.23, 22.94], [-4.63, 9.06, 26.05], [-2.36, 12.17, 28.24], [-0.01, 0.01, 6.77], [-6.91, 6.9, 6.62], [-6.9, 6.9, 9.75], [-4.6, 13.8, 9.84], [0.0, 0.0, 13.14], [-6.9, 6.9, 13.14], [-6.9, 6.9, 16.39], [0.0, 0.0, 16.39], [0.0, 0.0, 19.65], [-6.9, 6.9, 19.65], [-6.88, 6.85, 23.03], [-9.19, 4.62, 22.86], [4.17, 9.1, 27.29], [-6.72, 6.94, 26.14], [-0.01, 4.61, 6.77], [2.3, 6.9, 6.62], [2.3, 6.9, 9.75], [-0.0, 4.6, 9.84], [0.0, 4.6, 13.14], [2.3, 6.9, 13.14], [2.3, 6.9, 16.39], [0.0, 4.6, 16.39], [0.0, 4.6, 19.65], [2.3, 6.9, 19.65], [2.32, 6.97, 22.88], [0.02, 4.6, 22.94], [0.23, 4.45, 26.32], [2.27, 6.95, 25.87], [-0.01, 9.21, 6.77], [-2.31, 2.3, 6.62], [-2.3, 2.3, 9.75], [-0.0, 9.2, 9.84], [0.0, 9.2, 13.14], [-2.3, 2.3, 13.14], [-2.3, 2.3, 16.39], [0.0, 9.2, 16.39], [0.0, 9.2, 19.65], [-2.3, 2.3, 19.65], [-2.28, 2.32, 22.93], [-0.04, 9.22, 22.97], [0.12, 9.01, 26.21], [-2.24, 2.24, 25.95], [-5.86, 3.86, 47.08], [-2.43, 10.69, 47.08], [-7.23, 5.96, 47.03], [-2.73, 3.7, 47.14], [-5.89, 5.28, 46.52], [-0.89, 11.41, 45.93], [0.58, 2.07, 45.82], [-2.47, 3.57, 45.7], [-5.82, 5.24, 44.99], [-1.12, 2.89, 45.29], [-0.14, 9.57, 44.95], [-3.57, 2.71, 44.95], [-5.02, 12.11, 44.38], [-8.53, 5.14, 44.36], [2.82, 9.55, 44.31], [-1.9, 11.91, 44.17], [4.09, 8.93, 43.77], [-6.78, 5.74, 43.23], [1.19, 10.37, 43.37], [-1.64, 11.79, 42.69], [4.3, 8.82, 42.29], [-0.35, 11.14, 42.26], [-6.29, 4.01, 42.07], [-2.81, 11.0, 42.05], [-1.98, 1.92, 41.8], [1.45, 8.77, 41.81], [-3.3, 4.0, 41.67], [-7.96, 6.31, 41.56], [-2.03, 3.35, 41.17], [3.17, 9.39, 40.62], [-4.88, 4.79, 40.62], [-7.74, 6.22, 40.07], [-1.82, 3.26, 39.69], [-6.49, 5.54, 39.58], [3.73, 7.66, 39.48], [0.25, 0.85, 39.45], [-1.2, 10.15, 39.13], [-4.63, 3.16, 39.15], [-2.5, 12.25, 39.03], [2.03, 9.95, 38.92], [-1.24, 11.59, 38.53], [-2.94, 3.82, 37.98], [-4.09, 13.02, 37.98], [2.25, 9.85, 37.43], [-1.03, 11.49, 37.04], [3.51, 9.18, 36.94], [-2.38, 2.08, 36.83], [1.04, 9.08, 36.8], [-7.31, 4.58, 36.49], [-3.84, 11.39, 36.51], [0.59, 2.08, 36.38], [-4.08, 4.37, 36.28], [-7.35, 6.01, 35.89], [-2.15, 12.05, 35.34], [-1.0, 2.85, 35.34], [-3.86, 4.28, 34.79], [-7.12, 5.92, 34.4], [-2.59, 3.64, 34.27], [-1.61, 10.32, 34.18], [-5.06, 3.5, 34.14], [2.74, 8.21, 33.85], [-0.72, 1.27, 33.81], [1.42, 10.31, 33.71], [-3.36, 12.62, 33.73], [2.7, 9.65, 33.25], [-8.14, 6.6, 32.71], [-0.19, 11.13, 32.71], [-3.13, 12.54, 32.26], [2.87, 9.5, 31.76], [-1.93, 11.78, 31.73], [-7.69, 4.78, 31.67], [-4.36, 11.87, 31.58], [-3.56, 2.56, 30.92], [-0.2, 9.39, 31.49], [-4.75, 4.74, 30.86], [-0.19, 2.48, 31.06], [-3.48, 4.04, 30.38], [1.66, 9.76, 30.12], [-6.54, 5.24, 29.96], [-0.19, 2.32, 29.56], [-3.29, 4.07, 28.89], [-8.17, 6.17, 29.0], [2.58, 8.21, 28.88], [-1.41, 1.53, 29.04], [-3.56, 8.46, 47.08], [-4.73, 6.09, 47.08], [-4.93, 10.56, 47.03], [-0.43, 8.3, 47.14], [-3.59, 9.88, 46.52], [-3.19, 6.81, 45.93], [2.88, 6.67, 45.82], [-0.17, 8.17, 45.7], [-3.52, 9.85, 44.99], [1.18, 7.49, 45.29], [-2.44, 4.97, 44.95], [-1.27, 7.31, 44.95], [-7.32, 7.51, 44.38], [-6.23, 9.74, 44.36], [0.52, 4.95, 44.31], [-4.2, 7.31, 44.17], [1.79, 4.33, 43.77], [-4.48, 10.35, 43.23], [-1.11, 5.77, 43.37], [-3.94, 7.19, 42.69], [2.0, 4.21, 42.29], [-2.65, 6.54, 42.26], [-3.99, 8.61, 42.07], [-5.11, 6.4, 42.05], [0.32, 6.53, 41.8], [-0.85, 4.17, 41.81], [-1.0, 8.6, 41.67], [-5.66, 10.92, 41.56], [0.27, 7.95, 41.17], [0.87, 4.79, 40.62], [-2.58, 9.39, 40.62], [-5.44, 10.82, 40.07], [0.48, 7.86, 39.69], [-4.19, 10.15, 39.58], [1.43, 3.05, 39.48], [2.55, 5.45, 39.45], [-3.5, 5.55, 39.13], [-2.33, 7.76, 39.15], [-4.8, 7.65, 39.03], [-0.27, 5.34, 38.92], [-3.54, 6.98, 38.53], [-0.64, 8.42, 37.98], [-6.39, 8.42, 37.98], [-0.05, 5.25, 37.43], [-3.33, 6.89, 37.04], [1.21, 4.57, 36.94], [-0.08, 6.69, 36.83], [-1.26, 4.48, 36.8], [-5.01, 9.18, 36.49], [-6.14, 6.79, 36.51], [2.89, 6.68, 36.38], [-1.78, 8.98, 36.28], [-5.05, 10.62, 35.89], [-4.46, 7.45, 35.34], [1.3, 7.45, 35.34], [-1.56, 8.88, 34.79], [-4.85, 10.48, 34.39], [-0.29, 8.23, 34.29], [-3.91, 5.71, 34.16], [-2.74, 8.07, 34.13], [0.44, 3.64, 33.93], [1.54, 5.86, 33.9], [-0.91, 5.7, 33.58], [-5.56, 7.93, 33.48], [0.4, 5.03, 33.28], [-5.98, 11.02, 32.7], [-2.54, 6.44, 32.63], [-5.29, 7.9, 31.99], [0.75, 4.84, 31.82], [-4.0, 7.26, 31.51], [-5.24, 9.38, 31.47], [-6.48, 7.12, 31.31], [-1.11, 7.18, 30.84], [-2.29, 4.78, 31.09], [-2.42, 9.12, 30.17], [2.15, 6.92, 30.93], [-1.0, 8.66, 30.38], [-0.37, 5.33, 30.16], [-3.87, 10.52, 30.02], [2.33, 6.76, 29.43], [-0.1, 8.9, 29.14], [-5.68, 10.5, 28.97], [-0.24, 3.72, 28.88], [1.04, 6.16, 28.84]], "relaxed_positions_A": [[-4.61, 4.61, 6.77], [-2.31, 6.9, 6.62], [-2.3, 6.9, 9.75], [-4.6, 4.6, 9.84], [-4.6, 4.6, 13.14], [-2.3, 6.9, 13.14], [-2.3, 6.9, 16.39], [-4.6, 4.6, 16.39], [-4.6, 4.6, 19.65], [-2.3, 6.9, 19.65], [-2.24, 6.8, 23.01], [-4.57, 4.55, 22.99], [-4.15, 4.5, 26.57], [-2.23, 6.85, 26.31], [-4.61, 9.21, 6.77], [-2.31, 11.51, 6.62], [-2.3, 11.5, 9.75], [-4.6, 9.2, 9.84], [-4.6, 9.2, 13.14], [-2.3, 11.5, 13.14], [-2.3, 11.5, 16.39], [-4.6, 9.2, 16.39], [-4.6, 9.2, 19.65], [-2.3, 11.5, 19.65], [-2.28, 11.56, 22.74], [-4.55, 9.19, 22.95], [-4.59, 9.01, 26.03], [-2.35, 12.19, 28.15], [-0.01, 0.01, 6.77], [-6.91, 6.9, 6.62], [-6.9, 6.9, 9.75], [-4.6, 13.8, 9.84], [0.0, 0.0, 13.14], [-6.9, 6.9, 13.14], [-6.9, 6.9, 16.39], [0.0, 0.0, 16.39], [0.0, 0.0, 19.65], [-6.9, 6.9, 19.65], [-6.84, 6.8, 23.0], [-9.15, 4.58, 22.94], [4.11, 9.1, 27.14], [-6.68, 6.94, 26.18], [-0.01, 4.61, 6.77], [2.3, 6.9, 6.62], [2.3, 6.9, 9.75], [-0.0, 4.6, 9.84], [0.0, 4.6, 13.14], [2.3, 6.9, 13.14], [2.3, 6.9, 16.39], [0.0, 4.6, 16.39], [0.0, 4.6, 19.65], [2.3, 6.9, 19.65], [2.38, 6.92, 22.82], [0.05, 4.57, 22.96], [0.19, 4.44, 26.22], [2.32, 6.87, 25.84], [-0.01, 9.21, 6.77], [-2.31, 2.3, 6.62], [-2.3, 2.3, 9.75], [-0.0, 9.2, 9.84], [0.0, 9.2, 13.14], [-2.3, 2.3, 13.14], [-2.3, 2.3, 16.39], [0.0, 9.2, 16.39], [0.0, 9.2, 19.65], [-2.3, 2.3, 19.65], [-2.22, 2.27, 22.88], [-0.01, 9.18, 22.96], [0.18, 8.96, 26.08], [-2.24, 2.25, 25.94], [-5.88, 3.88, 47.02], [-2.44, 10.71, 47.02], [-7.25, 5.98, 46.97], [-2.74, 3.72, 47.08], [-5.9, 5.3, 46.46], [-0.9, 11.43, 45.87], [0.56, 2.09, 45.76], [-2.49, 3.59, 45.64], [-5.84, 5.27, 44.93], [-1.14, 2.91, 45.23], [-0.16, 9.59, 44.89], [-3.59, 2.73, 44.89], [-5.04, 12.13, 44.32], [-8.55, 5.16, 44.3], [2.8, 9.57, 44.25], [-1.92, 11.93, 44.11], [4.07, 8.96, 43.71], [-6.8, 5.77, 43.17], [1.18, 10.39, 43.31], [-1.65, 11.81, 42.63], [4.28, 8.84, 42.23], [-0.36, 11.16, 42.2], [-6.31, 4.03, 42.01], [-2.83, 11.02, 41.99], [-1.99, 1.95, 41.74], [1.44, 8.79, 41.75], [-3.32, 4.02, 41.61], [-7.98, 6.34, 41.5], [-2.04, 3.38, 41.11], [3.15, 9.41, 40.56], [-4.9, 4.81, 40.56], [-7.76, 6.24, 40.01], [-1.83, 3.28, 39.63], [-6.5, 5.57, 39.52], [3.72, 7.68, 39.42], [0.23, 0.87, 39.39], [-1.22, 10.17, 39.07], [-4.65, 3.18, 39.09], [-2.51, 12.28, 38.97], [2.02, 9.97, 38.86], [-1.25, 11.61, 38.47], [-2.96, 3.84, 37.92], [-4.11, 13.04, 37.92], [2.23, 9.87, 37.37], [-1.04, 11.51, 36.98], [3.49, 9.2, 36.88], [-2.4, 2.11, 36.77], [1.02, 9.1, 36.74], [-7.33, 4.6, 36.43], [-3.86, 11.41, 36.45], [0.58, 2.1, 36.32], [-4.09, 4.4, 36.22], [-7.37, 6.04, 35.83], [-2.17, 12.07, 35.28], [-1.02, 2.87, 35.28], [-3.88, 4.3, 34.73], [-7.14, 5.94, 34.34], [-2.61, 3.66, 34.22], [-1.63, 10.34, 34.13], [-5.08, 3.53, 34.1], [2.71, 8.24, 33.82], [-0.74, 1.28, 33.78], [1.39, 10.34, 33.71], [-3.38, 12.65, 33.69], [2.66, 9.67, 33.21], [-8.18, 6.62, 32.63], [-0.19, 11.16, 32.65], [-3.14, 12.57, 32.21], [2.81, 9.54, 31.72], [-1.94, 11.8, 31.7], [-7.71, 4.8, 31.62], [-4.37, 11.88, 31.54], [-3.6, 2.59, 30.89], [-0.22, 9.39, 31.52], [-4.81, 4.76, 30.85], [-0.25, 2.51, 31.03], [-3.54, 4.07, 30.33], [1.63, 9.79, 30.05], [-6.56, 5.25, 29.88], [-0.23, 2.34, 29.53], [-3.35, 4.11, 28.85], [-8.21, 6.17, 29.0], [2.55, 8.24, 28.85], [-1.46, 1.56, 29.01], [-3.58, 8.49, 47.02], [-4.74, 6.11, 47.02], [-4.95, 10.58, 46.97], [-0.44, 8.32, 47.08], [-3.6, 9.9, 46.46], [-3.2, 6.83, 45.87], [2.86, 6.69, 45.76], [-0.19, 8.19, 45.64], [-3.54, 9.87, 44.93], [1.16, 7.52, 45.23], [-2.46, 4.99, 44.89], [-1.29, 7.34, 44.89], [-7.34, 7.53, 44.32], [-6.25, 9.76, 44.3], [0.5, 4.97, 44.25], [-4.22, 7.33, 44.11], [1.77, 4.35, 43.71], [-4.49, 10.37, 43.17], [-1.12, 5.79, 43.31], [-3.96, 7.21, 42.63], [1.98, 4.24, 42.23], [-2.66, 6.56, 42.2], [-4.01, 8.64, 42.01], [-5.13, 6.42, 41.99], [0.31, 6.55, 41.74], [-0.87, 4.19, 41.75], [-1.02, 8.62, 41.61], [-5.67, 10.94, 41.5], [0.26, 7.98, 41.11], [0.85, 4.81, 40.56], [-2.6, 9.41, 40.56], [-5.46, 10.84, 40.01], [0.47, 7.88, 39.63], [-4.2, 10.17, 39.52], [1.42, 3.08, 39.42], [2.54, 5.47, 39.39], [-3.52, 5.57, 39.07], [-2.35, 7.78, 39.09], [-4.82, 7.67, 38.97], [-0.28, 5.37, 38.86], [-3.55, 7.01, 38.47], [-0.66, 8.44, 37.92], [-6.41, 8.44, 37.92], [-0.07, 5.27, 37.37], [-3.34, 6.91, 36.98], [1.19, 4.6, 36.88], [-0.1, 6.71, 36.77], [-1.28, 4.5, 36.74], [-5.03, 9.2, 36.43], [-6.16, 6.81, 36.45], [2.88, 6.7, 36.32], [-1.79, 9.0, 36.22], [-5.06, 10.64, 35.83], [-4.47, 7.47, 35.28], [1.28, 7.47, 35.28], [-1.58, 8.9, 34.73], [-4.87, 10.51, 34.34], [-0.3, 8.25, 34.25], [-3.93, 5.73, 34.11], [-2.76, 8.1, 34.09], [0.41, 3.67, 33.87], [1.51, 5.88, 33.85], [-0.95, 5.73, 33.58], [-5.58, 7.95, 33.48], [0.35, 5.07, 33.22], [-6.01, 11.04, 32.63], [-2.55, 6.46, 32.54], [-5.33, 7.93, 31.98], [0.66, 4.9, 31.75], [-4.05, 7.28, 31.49], [-5.28, 9.4, 31.46], [-6.52, 7.15, 31.31], [-1.16, 7.2, 30.83], [-2.34, 4.8, 31.05], [-2.47, 9.17, 30.25], [2.1, 6.98, 30.91], [-1.04, 8.7, 30.4], [-0.45, 5.37, 30.06], [-3.88, 10.6, 29.91], [2.29, 6.8, 29.4], [-0.16, 8.94, 29.16], [-5.73, 10.51, 28.98], [-0.25, 3.73, 28.84], [1.0, 6.21, 28.82]], "largest_force_eV_per_A": 0.053}, "notes_on_the_results": {"warnings": ["Spin–orbit coupling may close or invert PbTe's gap, so its edges may be out by a few tenths of an eV.", "The joined cell has rearranged, moving an atom of Te in PbTe by 2.1 Å, and another search could end elsewhere.", "The crystals have begun to react or mix, and the values include that. These atoms have lost at least half of their shortest bonds to their own crystal, and are bonded to the other: 1 Te of PbTe (from Pb to In).", "Alone, the slab of InPO₄ has rearranged, moving an atom of O by 1.4 Å. Its bare levels are that slab's, and the work is measured against it.", "The comparison with measurements had no search of the whole zone, and took every spin–orbit shift from r²SCAN, so it doesn't test how the edges of PbTe are found here."]}, "run_times": ["structure search with the learned potential PET-MAD and D3 (238 atoms): 968 s on 16 vCPUs (AMD EPYC).", "r²SCAN+rVV10 potentials and edges of a bulk crystal in our DFT code, 2 runs (2 to 12 atoms): 8 s each on 16 vCPUs (AMD EPYC, Intel Xeon).", "HSE06 band edges of a bulk crystal in our DFT code, 2 runs (2 to 12 atoms): 7 to 18 s each on 16 vCPUs (AMD EPYC).", "r²SCAN+rVV10 relaxation of a slab in our DFT code, 3 runs (70 to 238 atoms): 26 to 1,566 s each on 16 vCPUs (AMD EPYC, Intel Xeon).", "r²SCAN+rVV10 single point of a slab in our DFT code, 3 runs (70 to 238 atoms): 19 to 242 s each on 16 vCPUs (AMD EPYC).", "HSE06 band edges of PbTe, at listed points and over the zone, in our DFT code (2 atoms): 8 s on 16 vCPUs (AMD EPYC).", "HSE06 band edges of PbTe over the zone, without and with spin–orbit coupling, each started from r²SCAN, in our DFT code (2 atoms): 23 s on 16 vCPUs (Intel Xeon).", "HSE06 band edges of InPO₄, at listed points and over the zone, in our DFT code (12 atoms): 13 s on 16 vCPUs (AMD EPYC)."]}